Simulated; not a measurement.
{"film": "amorphous In–Ga–Zn oxide (In:Ga:Zn = 1:4:1)", "defect": "one F in place of an O", "series": "F atoms in place of O in amorphous In–Ga–Zn oxide (In:Ga:Zn = 1:4:1), from site to site", "method": "Plane-wave PAW DFT in our DFT code, at the one k-point (¼, ¼, ¼) and at the film's own fixed lattice. r²SCAN found the structures, with the middle of a smooth cutoff at 330 eV in the searches and then at 540 eV. HSE06, DD-PBE0 and HISS are single points at those structures, at 510 eV. DD-PBE0 has 1/ε∞ = 0.294 of exact exchange, by the film's calculated ε∞, and HISS is a double range-separated hybrid. An even number of electrons was relaxed without spin, and then tested for a lower magnetic state in r²SCAN, but not in the hybrids. \"HSE06, relaxed\" is no single point, but has each structure converged again in HSE06. At each charge DFT relaxed starting structures about the site. Where a first round of those gave a form of the wanted sort, with an even number of electrons, a learned potential proposed more. The lowest form of that sort was taken, which needn't be the lowest in the cell. Where hops were searched, it then settled, step by step, into any lower minimum that it reaches with its charge kept, either over less than 0.2 eV or, if that minimum is no hop away, by a way no higher than its lowest hop. The film wasn't annealed about it. At +1 it's the ion F⁻ at the chosen O's site, or within 2.5 Å of it. At −1, r²SCAN searched for a form that traps two further electrons on metals, of which one lies within 4.2 Å of that site or of the ion. Where there is none, or the level (+1/−1) lies over the conduction edge, it's a shallow donor as far as this search shows, and any such trap is at most metastable. Its starts had the ion at or beside its site, so that form and level are for an ion that has had no time to diffuse away. Parting into a neutral vacancy and a distant ion is often lower, and is estimated apart, where both were calculated. That adds the vacancy's formation energy to that of the added ion that is its cell's lowest in r²SCAN, with no interaction or barrier. Charge 0 wasn't searched, since all three traps of one electron that we tested gave it to the band in a larger cell. A hop moves the defect by over 1.5 Å, or changes which anions are bonded to each other. It keeps its charge all the way, and in r²SCAN has a barrier back of at least 0.15 eV. Ways on which the charge leaves for a band weren't aimed at, and don't count. A move of under 2.5 Å counts only if the ion both loses a metal and gains one. Changing places with an O was hardly searched. A hop may only cross the void that it's in, and leaving that can take several times as much, so the lowest doesn't show how mobile it is. Its hops were aimed at places between the film's atoms. Most leave its own site vacant, though an O may move in. Those by way of a second vacancy, which may be far lower, weren't searched. A hop's barrier is r²SCAN's highest saddle over the start, with no zero-point energy or correction for images. Where it has several, those within 0.1 eV of that one were tested too, and some lower ones, as where its prefactor is large. Its rate adds the waiting time over any of them that lengthens the wait by a quarter or more in some method. An untested one may still be the slowest. A rate is along that one way, and counts no time in any minimum but the start. A hop's end may fall further. A single hop may be undone, so these aren't the activation energies of diffusion. Climbing-image nudged elastic bands (NEBs) ran towards the likeliest neighbouring minima. A saddle was sought at each hump, and any that converged was relaxed down both sides, until saddles, or NEBs with no hump, joined the two ends, or a few rounds had run. The lowest hops found are given, with each sort of end in turn. Rates are from harmonic transition-state theory with quantum modes and no thermal expansion, times Skodje and Truhlar's tunnelling factor for a parabolic barrier. A prefactor is one saddle's rate divided by exp(−barrier/kT), so it includes the zero-point energy, which the barrier leaves out. Every method's rate has r²SCAN's prefactor, in which any other mode within 15 cm⁻¹ of zero counts as 15. The modes are the whole cell's, at the lower cutoff. Structures and charges are r²SCAN's. A way that was still unjoined after a few rounds of NEBs was dropped, unless those put it under every joined hop, in which case more were run. In, Ga and Zn count as bonded to O, F or N within 2.65, 2.35 and 2.5 Å, and to Cl within 0.35 more. Two anions are bonded within 2.1 Å, or 2.3 with Cl. A metal's count of O leaves out an added O₂. Its bond to O is broken or made if it passes that length by 0.15 Å on both sides.", "film's_making": "The film is modelled by 8 cubic, periodic and stoichiometric cells of 174 atoms, with no surface and no hydrogen of their own. A learned potential cooled each from a melt, at 10 K/ps from 1,900 to 700 K, at no pressure. r²SCAN relaxed the cells to zero pressure, though a cube keeps a shear stress of about 1 GPa, and aged them: it put a vacancy (neutral, and +2) or a proton at each O, or a hydride beside each metal atom, relaxed, undid that and relaxed again, and kept any form that was over 0.04 eV lower with no O–O or metal–metal bond. A wider search can still find lower ones. A sputtered or ALD film isn't made so, and its structure may differ.", "known_errors": "At 14 sites of seven such defects in two compositions, r²SCAN's search was repeated with about twice the starts and paths. Two, of F and Cl in an O's place, found lower starts and hadn't ended. Of the others' 14 lowest barriers, eight stayed within 0.05 eV, and six fell, by 3 to 23%, so a lower hop is often missed. Converged again in cells four times as large, in r²SCAN at the lower cutoff, 13 barriers moved by 0.06 eV (root mean square; 4% of their mean), and one of them by about 20%. Another, which moves 26 atoms, didn't converge there. At the same structures, 94 r²SCAN barriers, none of them O₂'s, differed in VASP by 0.05 eV (root mean square; 4% of their mean), and the oxide ion's by 9%. Against the RPA at the same structures, 131 barriers of F, Cl, N₂ and the oxide ion differed by 8% in r²SCAN, 4% in HSE06, 5% in DD-PBE0 and 14% in HISS (root mean squares, over their mean of 1.3 eV). These defects' prefactors weren't tested, and nor was the harmonic approximation.", "lab_check": "We know of no measured barrier or rate that is surely this defect's, so these values are unchecked.", "cell": {"atoms": "In12 Ga48 Zn12 O102", "side_Å": 12.89, "film's_density_g/cm³": 5.53}, "site": "cell 7, site 161 (InGaZn2), an O that was chosen at random, apart from its cell's others", "charges": [{"charge": "+1", "start": {"it_is": "a fluoride ion", "its_anions": [{"atom": "F", "its_metals_(and_how_many_O_each_has)": "Zn at 2.06 Å (3 O), Zn at 2.08 Å (4 O), In at 2.21 Å (5 O)", "Bader_charge_e": -0.8}]}, "search": "36 relaxations at neighbouring places, 22 NEBs and 26 saddles, some of which may be the same", "hops": [{"hop": "F moves to another place", "its_move_Å": 3.16, "its_metals": {"kept": "none", "lost": "InZn2", "gained": "InGa"}, "from_its_site_at_the_start_and_the_end_Å": [0.7, 3.1], "an_O_ends_within_1_Å_of_where_it_was": false, "saddles_on_the_way": 3, "film's_change": {"furthest_move": "F by 3.16 Å", "move_over_0.5_Å": "1 F, 5 O and 1 Zn", "bonds_broken": "1 In–O, 3 Ga–O and 2 Zn–O", "bonds_made": "1 Ga–O and 3 Zn–O"}, "saddle": {"its_unstable_mode_moves_most": "F", "its_anions": [{"atom": "F", "its_metals_(and_how_many_O_each_has)": "In at 2.24 Å (6 O), In at 2.28 Å (5 O)", "Bader_charge_e": -0.81}], "atoms_within_3.5_Å_of_the_moving_F_xyz": "F 0.00 0.00 0.00; In 0.50 1.54 -1.55; In 2.08 -0.19 0.90; O -1.37 1.88 -0.57; O 1.16 -2.15 0.11; O 2.19 0.04 -1.17; Ga 1.10 -1.53 -1.68; Ga -0.28 -2.52 1.15; O -1.23 -1.34 2.21; O 1.50 2.50 0.09; O 1.19 0.51 2.63; O -2.10 -0.73 -2.07; O 0.42 -0.12 -3.07; Ga -2.75 0.76 -1.21; Zn -1.36 2.50 1.29; Ga -2.70 -0.25 1.84; O -1.70 1.16 2.65; Ga -0.29 -0.11 3.45", "imaginary_wavenumber_cm⁻¹": 61}, "end": {"it_is": "a fluoride ion", "its_anions": [{"atom": "F", "its_metals_(and_how_many_O_each_has)": "Ga at 1.98 Å (5 O), In at 2.33 Å (6 O)", "Bader_charge_e": -0.81}]}, "end_over_the_start_eV": {"r²SCAN": 1.15, "HSE06": 1.1, "DD-PBE0": 1.07, "HISS": 1.07, "HSE06, relaxed": 1.1}, "barrier_eV": {"r²SCAN": 1.33, "HSE06": 1.34, "DD-PBE0": 1.34, "HISS": 1.4, "HSE06, relaxed": 1.34}, "barrier's_range_across_methods": {"eV": 0.07, "percent_of_their_mean": 6}, "zero-point_change_eV": 0.02, "rates": {"100 °C": {"prefactor_THz": 1.5, "log10_of_the_rate_per_second": {"r²SCAN": -5.8, "HSE06": -6.0, "DD-PBE0": -5.9, "HISS": -6.8, "HSE06, relaxed": -6.0}, "range_in_decades": 1.0}, "250 °C": {"prefactor_THz": 1.7, "log10_of_the_rate_per_second": {"r²SCAN": -0.6, "HSE06": -0.7, "DD-PBE0": -0.7, "HISS": -1.3, "HSE06, relaxed": -0.7}, "range_in_decades": 0.7}, "400 °C": {"prefactor_THz": 1.8, "log10_of_the_rate_per_second": {"r²SCAN": 2.3, "HSE06": 2.2, "DD-PBE0": 2.2, "HISS": 1.8, "HSE06, relaxed": 2.2}, "range_in_decades": 0.6}}}], "barriers_of_the_other_hops_that_were_found,_in_r²SCAN_at_the_lower_cutoff_eV": [1.39, 1.6, 2.21, 2.8, 3.01, 3.09]}], "note_on_the_runs": "A run of rough relaxations has up to four, with the time of all and the steps of the longest.", "run_times": ["rough r²SCAN relaxations of a search, in our DFT code, 10 runs (174 atoms): 221 to 1,270 s each on 4 vCPUs (AMD EPYC, AMD EPYC 9755, Intel Xeon).", "rough r²SCAN bands, with their saddles and descents, in our DFT code, 22 runs (174 atoms): 206 to 6,245 s each on 4 vCPUs (AMD EPYC, AMD EPYC 9755, Intel Xeon).", "r²SCAN saddle search and single point, in our DFT code (174 atoms): 253 s on 8 vCPUs (AMD EPYC).", "single points in HSE06, DD-PBE0, HISS, with the search for lower states, in our DFT code, 2 runs (174 atoms): 39 to 41 s each on one H100.", "HSE06 saddle search and single point, in our DFT code (174 atoms): 34 s on one H100.", "r²SCAN relaxation and single point, in our DFT code (174 atoms): 233 s on 8 vCPUs (AMD EPYC 9755).", "HSE06 relaxation and single point, in our DFT code (174 atoms): 23 s on one H100.", "the whole cell's rough r²SCAN force constants, by finite differences, in our DFT code, 2 runs (174 atoms): 219 to 246 s each on one H100."]}